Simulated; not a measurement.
{"material": "Cmc2₁ Si₂N₂O(110) on Pbca HfO₂(010)", "family": "junctions of semiconductors and insulators", "design": {"substrate": "HfO2 Pbca", "film": "Si2N2O", "fit": 1}, "method": "One abrupt interface between two stoichiometric slabs in vacuum, at 0 K, with the film strained to the substrate. Indices are on the axes of each space group's standard setting. Each crystal was relaxed beforehand in r²SCAN+rVV10 in VASP. The learned potential PET-MAD ranked its faces and endings, and with D3 chose the arrangement, and but for magnetic metals and some other magnets set the film's thinning and inner displacements and each slab's far face, which DFT holds as they are. r²SCAN+rVV10 in our DFT code (PAW, 480 eV, dipole correction) relaxed up to 6 Å on each side of the interface, and the same atoms of each slab alone, for up to three pairs of endings. The values are those of the pair with the highest work of separation less the cost of its two cuts, which is the potential's less what the bare slabs gain in DFT. Band edges are those of the unstrained bulk crystals in HSE06, plus any spin–orbit shift from r²SCAN in VASP, lined up by the atoms' potentials in each slab's middle, and followed to the interface along any field there.", "check_against_measurements": {"summary": "The valence offsets were compared with published measurements on 103 pairs, whatever face was measured, and the conduction offsets on 40, many of them derived from measured gaps. They were 0.91 and 0.93 eV off (root mean square). Half of the valence offsets were within 0.38 eV, but 19 missed by over 1 eV, and the worst by 3.9 eV. Sorted afterwards, those with a face that is said to be made neutral by a partly filled plane, or with a warning of a field, did no better than predicting no change, and those with a gap of over 6 eV were about 1.2 eV off. The work and the dipole are unchecked. About a fifth of the library was added after this comparison: most of its magnets, ordered alloys and semimetals, every crystal of over 24 atoms, and those with Pr, Nd or a noble gas.", "properties": {"valence offset": {"bar": "missed, with a mean error in a change of 0.92 eV, against a bar of 0.35 and 1.76 for predicting no change", "least_change_taken_as_resolved": "0.95 eV"}, "conduction offset": {"bar": "missed, with a mean error in a change of 0.70 eV, against a bar of 0.35 and 1.42 for predicting no change", "least_change_taken_as_resolved": "0.95 eV"}}}, "warnings": ["Nothing tests how far the two crystals would react in time, or whether this interface could be grown. Other faces, endings or oxygen contents can give very different values."], "substrate": {"formula": "HfO2", "space_group": "Pbca", "lattice_lengths_A": [5.037, 9.968, 5.214], "face": "(010)", "cells_in_the_ending": 1, "outer_planes_before_relaxing": "O₂, Hf₂ at 0.9 Å, O₂ at 1.8 Å, O₂ at 2.3 Å", "on_the_relaxed_bare_face": "each element's outermost atom lies at a depth of 0.0 Å for O and 1.0 Å for Hf", "hse06_gap_eV": 6.01, "r2scan_rvv10_gap_without_spin_orbit_coupling_eV": 4.88, "spin_orbit_coupling_included": true, "bare_ionisation_energy_eV": 8.65, "bare_electron_affinity_eV": 2.64}, "film": {"formula": "Si2N2O", "space_group": "Cmc2_1", "lattice_lengths_A": [8.874, 5.489, 4.849], "face": "(110)", "cells_in_the_ending": 1, "outer_planes_before_relaxing": "SiN, O at 0.6 Å, N at 1.2 Å, Si₂ at 1.6 Å", "on_the_relaxed_bare_face": "each element's outermost atom lies at a depth of 0.0 Å for N, 0.4 Å for Si and 0.5 Å for O", "note": "The lattice lengths are the unstrained crystal's, and the bare levels the strained film's.", "hse06_gap_eV": 6.65, "r2scan_rvv10_gap_without_spin_orbit_coupling_eV": 5.54, "spin_orbit_coupling_included": false, "bare_ionisation_energy_eV": 7.91, "bare_electron_affinity_eV": 1.26}, "fit": "1 cell of Si₂N₂O(110) on 1 of HfO₂(010), with [001] along [100], in 26.3 Å² and 88 atoms; the film is strained by +3.9% and −0.1% in the plane and −0.8% along its normal", "values": {"valence_offset_eV": 0.95, "conduction_offset_eV": 1.59, "work_of_separation_J_per_m2": 2.8, "shortest_distance_across_A": 1.66, "interface_dipole_eV": 0.21, "alignment": "staggered (type II), with the lower conduction edge in HfO₂ and the higher valence edge in Si₂N₂O"}, "standard_errors": {}, "definitions": {"valence_offset_eV": "The film's valence edge less the substrate's.", "conduction_offset_eV": "The film's conduction edge less the substrate's.", "work_of_separation_J_per_m2": "The energy to part the interface into two relaxed slabs, with the film still strained.", "shortest_distance_across_A": "The shortest distance between an atom of the substrate and one of the film.", "interface_dipole_eV": "How far joining raises the film's levels against the substrate's, from where a common vacuum level puts them."}, "search": ["the learned potential PET-MAD, with D3's dispersion, relaxed 32 placings, and has a work of separation of 2.81 J/m² for this one", "HfO₂ ends, before relaxing and in one cell of its face, in O₂, Hf₂ at 0.9 Å, O₂ at 1.8 Å, O₂ at 2.3 Å", "Si₂N₂O ends, before relaxing and in one cell of its face, in SiN, O at 0.6 Å, N at 1.2 Å, Si₂ at 1.6 Å"], "other_endings": [], "bonding": "shortest distance across 1.66 Å (Si–O, the film's atom first); contacts within 1.17 times their covalent radii and 0.7 Å of both atoms' shortest: Si–O 3.8 per nm² at 1.66 Å, N–Hf 3.8 per nm² at 2.16 Å", "structure": {"cell_A": [[5.037, 0.0, 0.0], [0.0, 5.214, 0.0], [0.0, 0.0, 51.2]], "symbols": "O O Hf Hf O O O O Hf Hf O O O O Hf Hf O O O O Hf Hf O O O O Hf Hf O O O O Hf Hf O O O O Hf Hf O O O O Hf Hf O O N Si O N Si Si N O Si N N Si O N Si Si N O Si N N Si O N Si Si N O Si N N Si O N Si Si N O Si N", "substrate_atoms": 48, "positions_from_the_learned_potential_A": [[4.57, 4.41, 6.87], [2.06, 3.42, 6.87], [3.69, 2.94, 7.88], [1.17, 4.88, 7.88], [2.49, 1.2, 8.69], [5.0, 1.41, 8.69], [2.56, 3.92, 9.3], [0.04, 3.9, 9.3], [1.27, 2.38, 10.13], [3.79, 0.23, 10.13], [0.63, 0.66, 11.08], [3.15, 1.95, 11.08], [3.17, 4.57, 11.89], [0.65, 3.25, 11.89], [3.81, 2.79, 12.83], [1.29, 5.03, 12.83], [5.02, 1.24, 13.75], [2.51, 1.36, 13.75], [0.01, 3.97, 14.22], [2.53, 3.85, 14.22], [1.23, 2.42, 15.13], [3.75, 0.18, 15.13], [1.86, 0.64, 16.06], [4.37, 1.96, 16.06], [4.37, 4.57, 16.88], [1.86, 3.25, 16.88], [3.75, 2.79, 17.82], [1.23, 5.03, 17.82], [2.53, 1.24, 18.73], [0.01, 1.36, 18.73], [2.51, 3.97, 19.2], [5.02, 3.85, 19.2], [1.29, 2.42, 20.11], [3.81, 0.18, 20.11], [0.66, 0.64, 21.04], [3.16, 1.94, 21.09], [3.17, 4.55, 21.87], [0.65, 3.25, 21.88], [3.77, 2.8, 22.83], [1.31, 5.01, 22.78], [0.04, 1.27, 23.63], [2.54, 1.31, 23.76], [5.03, 4.04, 24.2], [2.5, 3.82, 24.26], [1.11, 2.37, 24.97], [3.78, 0.24, 25.23], [1.78, 0.57, 26.02], [4.41, 2.03, 25.86], [1.88, 4.14, 44.33], [3.38, 3.79, 43.92], [3.94, 2.3, 43.81], [4.4, 4.94, 43.25], [1.09, 4.7, 42.98], [3.58, 1.15, 42.68], [1.87, 0.96, 42.39], [1.2, 3.6, 41.75], [1.05, 2.04, 41.29], [4.39, 1.63, 41.22], [1.87, 1.9, 39.77], [3.57, 1.52, 39.7], [3.78, 0.0, 39.15], [4.39, 2.62, 38.63], [1.05, 2.38, 38.32], [3.57, 4.04, 38.06], [1.86, 3.8, 37.74], [1.26, 1.2, 37.22], [1.05, 4.9, 36.67], [4.38, 4.52, 36.6], [1.87, 4.79, 35.15], [3.57, 4.41, 35.07], [3.78, 2.89, 34.52], [4.39, 0.3, 34.0], [1.05, 0.05, 33.69], [3.57, 1.71, 33.42], [1.86, 1.47, 33.11], [1.26, 4.09, 32.59], [1.05, 2.57, 32.04], [4.39, 2.16, 31.96], [1.89, 2.53, 30.54], [3.58, 2.14, 30.42], [3.76, 0.68, 29.72], [4.42, 3.3, 29.44], [1.06, 3.03, 29.1], [3.62, 4.64, 28.68], [1.91, 4.37, 28.41], [1.21, 1.8, 28.07], [1.02, 0.31, 27.47], [4.47, 4.94, 27.23]], "relaxed_positions_A": [[4.57, 4.41, 6.87], [2.06, 3.42, 6.87], [3.69, 2.94, 7.88], [1.17, 4.88, 7.88], [2.49, 1.2, 8.69], [5.0, 1.41, 8.69], [2.56, 3.92, 9.3], [0.04, 3.9, 9.3], [1.27, 2.38, 10.13], [3.79, 0.23, 10.13], [0.63, 0.66, 11.08], [3.15, 1.95, 11.08], [3.17, 4.57, 11.89], [0.65, 3.25, 11.89], [3.81, 2.79, 12.83], [1.29, 5.03, 12.83], [5.02, 1.24, 13.75], [2.51, 1.36, 13.75], [0.01, 3.97, 14.22], [2.53, 3.85, 14.22], [1.23, 2.42, 15.13], [3.75, 0.18, 15.13], [1.86, 0.64, 16.06], [4.37, 1.96, 16.06], [4.37, 4.57, 16.88], [1.86, 3.25, 16.88], [3.75, 2.79, 17.82], [1.23, 5.03, 17.82], [2.53, 1.24, 18.73], [0.01, 1.36, 18.73], [2.51, 3.97, 19.2], [5.02, 3.85, 19.2], [1.29, 2.42, 20.11], [3.81, 0.18, 20.11], [0.67, 0.63, 21.02], [3.17, 1.95, 21.07], [3.18, 4.55, 21.87], [0.66, 3.24, 21.88], [3.78, 2.8, 22.83], [1.31, 5.02, 22.78], [0.04, 1.27, 23.61], [2.53, 1.31, 23.74], [5.04, 4.04, 24.19], [2.51, 3.82, 24.24], [1.12, 2.37, 24.97], [3.78, 0.23, 25.21], [1.77, 0.54, 25.98], [4.38, 2.04, 25.81], [1.88, 4.14, 44.3], [3.39, 3.78, 43.88], [3.95, 2.29, 43.78], [4.41, 4.94, 43.22], [1.1, 4.7, 42.94], [3.59, 1.14, 42.65], [1.88, 0.95, 42.35], [1.21, 3.59, 41.72], [1.06, 2.04, 41.26], [4.39, 1.63, 41.19], [1.88, 1.9, 39.74], [3.58, 1.52, 39.67], [3.79, -0.0, 39.12], [4.39, 2.62, 38.6], [1.06, 2.38, 38.29], [3.57, 4.04, 38.02], [1.87, 3.8, 37.71], [1.27, 1.2, 37.19], [1.06, 4.9, 36.64], [4.39, 4.51, 36.57], [1.87, 4.78, 35.12], [3.58, 4.4, 35.04], [3.79, 2.88, 34.49], [4.39, 0.29, 33.97], [1.06, 0.05, 33.66], [3.57, 1.71, 33.39], [1.87, 1.47, 33.08], [1.27, 4.08, 32.56], [1.06, 2.57, 32.01], [4.4, 2.16, 31.93], [1.89, 2.52, 30.49], [3.59, 2.13, 30.39], [3.78, 0.67, 29.71], [4.41, 3.29, 29.4], [1.06, 3.03, 29.07], [3.62, 4.64, 28.66], [1.91, 4.39, 28.39], [1.23, 1.84, 27.98], [1.02, 0.31, 27.44], [4.47, 4.96, 27.2]], "largest_force_eV_per_A": 0.019}, "run_times": ["structure search with the learned potential PET-MAD and D3 (88 atoms): 229 s on 16 vCPUs (AMD EPYC).", "r²SCAN+rVV10 potentials and edges of a bulk crystal in our DFT code, 2 runs (10 to 24 atoms): 12 s each on 16 vCPUs (AMD EPYC, Intel Xeon).", "HSE06 band edges of a bulk crystal in our DFT code (24 atoms): 25 s on 60 vCPUs (AMD EPYC).", "HSE06 band edges of a bulk crystal in our DFT code (10 atoms): 7 s on 16 vCPUs (AMD EPYC).", "r²SCAN+rVV10 relaxation of a slab in our DFT code, 3 runs (40 to 88 atoms): 25 to 266 s each on 16 vCPUs (AMD EPYC).", "r²SCAN+rVV10 single point of a slab in our DFT code, 3 runs (40 to 88 atoms): 9 to 83 s each on 16 vCPUs (AMD EPYC)."]}